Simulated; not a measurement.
{"formula": "Ba4GaNbO8", "space_group": "P2_1/c", "property": "effective masses", "method": {"name": "r²SCAN without spin–orbit coupling or phonons, as the bare bands' conductivity masses, averaged over each edge's carriers at 300 K", "program": "The DFT code and BoltzTraP2 26.3.1", "known_error": "We have no test on bands as narrow as its holes', whose masses depend strongly on the functional, and whose real carriers often hop as small polarons, while in our tests the electrons' masses of 12 semiconductors were 8% off HSE06's."}, "notes": ["A carrier's mass is the harmonic mean over directions.", "The distance to the next band is the least at one k-point, among the states within 0.1 eV of the edge.", "A density-of-states mass gives the effective density of states at 300 K, and can lie under the conductivity mass where a band isn't parabolic.", "Values are capped at 50 mₑ. A heavier mass is only rough, and the interpolation's noise can make it far too light.", "Coordinates of k are in the reciprocal axes of the conventional cell.", "The remaining notes are on the crystal's structure and ground state.", "In a wide-gap oxide of Ti, V, Nb, Ta, Mo or W, the gap in r²SCAN is typically 0 to 15% below the measured edge of absorption, by our tests."], "caution": "Some of these results are doubtful; see the notes after them.", "values": {"electron_mass_mₑ": 1.8, "electron_masses_by_direction_mₑ": {"along b": 0.65, "along a": 12, "normal to the ab plane": "over 50"}, "electron_density_of_states_mass_mₑ": 4.1, "effective_density_of_conduction_states_at_300_K_per_cm3": 2.1e+20, "conduction_bottom_at": "zone-boundary point k = (0.5, 0, 0)", "distance_to_the_next_conduction_band_eV": 0.0, "hole_mass_mₑ": 13, "hole_masses_by_direction_mₑ": {"along b": 8.9, "at 3° from the normal to the bc plane": 10, "at 3° from c": 34}, "hole_density_of_states_mass_mₑ": 11, "effective_density_of_valence_states_at_300_K_per_cm3": 9.3e+20, "valence_top_at": "Γ", "distance_to_the_next_valence_band_eV": 0.0}, "structure": {"cell": {"a": 7.526, "b": 6.031, "c": 20.921, "beta": 98.12}, "sites": [["Ba", "4e", 0.0137, 0.2445, 0.3623], ["Ba", "4e", 0.2032, 0.2264, 0.0474], ["Ba", "4e", 0.3518, 0.7243, 0.288], ["Ba", "4e", 0.4662, 0.7385, 0.0972], ["Ga", "4e", 0.2351, 0.7204, 0.9403], ["Nb", "4e", 0.1559, 0.2379, 0.2117], ["O", "4e", 0.0002, 0.5023, 0.2486], ["O", "4e", 0.0502, 0.7303, 0.3688], ["O", "4e", 0.1547, 0.6964, 0.5168], ["O", "4e", 0.2627, 0.0827, 0.4452], ["O", "4e", 0.2763, 0.0304, 0.6699], ["O", "4e", 0.2843, 0.0078, 0.1766], ["O", "4e", 0.3118, 0.2421, 0.7918], ["O", "4e", 0.4375, 0.6522, 0.4174]], "relaxed_in": "r²SCAN", "starting_structure": "a guess, made by putting other elements into another crystal's structure, and relaxing or resizing it with learned potentials"}, "ground_state": {"method": "r²SCAN", "program": "dft", "energy_above_hull_meV_per_atom": 0, "magnetic_order": "none"}, "notes_on_the_results": {"notes": ["Electrons, whose edge lies at the zone-boundary point k = (0.5, 0, 0): 0.65 mₑ along b, 11.7 along a and 270 normal to the ab plane, with a harmonic mean of 1.84. Their density-of-states mass, with all bands and valleys, is 4.14 mₑ. Two bands meet at the edge, to within 5 meV.", "The valence band comes within 0.02 eV of its top at the zone-boundary point k = (0.5, 0, 0) too.", "Two bands meet at the valence top, to within 5 meV.", "A check of the slopes at some points suggests that the interpolation makes the holes about 8% too heavy."]}, "run_times": {"this_property": ["r²SCAN single point with band energies, 6 runs (56 atoms, 12 k-points): from 14 s (bands at 1 k-point) to 3.1 min (bands at 320 k-points) on 16 vCPUs, summing to 11 min.", "BoltzTraP2, band interpolation and Boltzmann transport (56 atoms, 30 bands, 387 irreducible k-points): 7 s on 4 vCPUs (AMD EPYC).", "Together these used 2.9 vCPU-hours."]}}